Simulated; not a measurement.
{"formula": "Ti6AuAl5", "space_group": "P2/m", "property": "magnetic ground state among collinear orders", "method": {"name": "r²SCAN", "program": "dft", "known_error": "On metals with no moment on V to Ni or in an f shell in our tests, it told rightly whether a magnet has a net moment or is an antiferromagnet in 4 of 7, gave moments to 7 of 18 that have no magnetic order, and made weak magnets' moments several times too large. Its competing phases and elements may have used any of our builds. Put on one zero, their energies agreed within 0.13 meV per atom in nine of ten, but about one magnetic run in fifty ended in another state."}, "notes": ["The moments are spins alone, and a site's is that within a sphere whose radius is about 0.4 of its atom's shortest bond.", "A label such as Ti1 counts that element's sites, in the structure's order.", "The values with spin–orbit coupling rest on a further run, with no atom moved and the spins started along c. All the others leave it out.", "r²SCAN can give a metal moments that are too large, or that the real one lacks, and can choose the wrong order."], "caution": "Some of these results are doubtful; see the notes after them.", "structure": {"cell": {"a": 5.021, "b": 5.565, "c": 6.972, "beta": 92.95}, "sites": [["Ti", "2i", 0, 0.2513, 0], ["Ti", "4o", 0.3254, 0.2481, 0.3377], ["Au", "1d", 0.5, 0, 0], ["Al", "1e", 0.5, 0.5, 0], ["Al", "2m", 0.1733, 0, 0.6727], ["Al", "2n", 0.1685, 0.5, 0.6673]], "relaxed_in": "r²SCAN", "starting_structure": "a guess, made by putting other elements into another crystal's structure, and relaxing or resizing it with learned potentials"}, "values": {"magnetic_order": "antiferromagnetic", "kind_of_order_is_decided_in_this_method": true, "net_moment_μB_per_formula_unit": 0.0, "site_moments_μB": {"Ti1": [0.74, -0.74], "Ti2": [0.7, -0.7]}, "with_spin_orbit": {"sizes_of_spin_moments_μB": {"Ti": 0.71}}, "without_it_on_the_same_k_points": {"sizes_of_spin_moments_μB": {"Ti": 0.71}}, "list_of_orders": [{"order": "the ground state's order (spins opposed in all of the Ti1–Ti1 pairs at 2.76 Å, none of the Ti2–Ti2 pairs at 2.77 Å, none of the Ti1–Ti2 pairs at 2.78 Å, all of the Ti2–Ti2 pairs at 2.80 Å and all at 4.03 Å)", "energy_meV_per_magnetic_atom": -7.5}, {"order": "spins opposed in none of the Ti1–Ti1 pairs at 2.76 Å, all of the Ti2–Ti2 pairs at 2.77 Å, none of the Ti1–Ti2 pairs at 2.78 Å, none of the Ti2–Ti2 pairs at 2.80 Å and none at 4.03 Å", "energy_meV_per_magnetic_atom": -6.4}, {"order": "spins opposed in none of the Ti1–Ti1 pairs at 2.76 Å, all of the Ti2–Ti2 pairs at 2.77 Å, half of the Ti1–Ti2 pairs at 2.78 Å, none of the Ti2–Ti2 pairs at 2.80 Å and all at 4.03 Å", "energy_meV_per_magnetic_atom": -4.1}, {"order": "spins opposed in none of the Ti1–Ti1 pairs at 2.76 Å, none of the Ti2–Ti2 pairs at 2.77 Å, all of the Ti1–Ti2 pairs at 2.78 Å, none of the Ti2–Ti2 pairs at 2.80 Å and none at 4.03 Å (0.5 to 0.8 μB on Ti)", "energy_meV_per_magnetic_atom": 0}]}, "ground_state": {"method": "r²SCAN", "program": "dft", "energy_above_hull_meV_per_atom": 0}, "notes_on_the_results": {"notes": ["By their coarse meshes of k-points, the list's energies can be several meV off.", "Spins are opposed in all of the Ti1–Ti1 pairs at 2.77 Å and in none of the Ti1–Ti2 pairs at 2.80 Å. The spins form (1 1 −1) layers 1.7 Å apart, two up and two down.", "This is the lowest state found from 42 collinear starts. The list's distances and energies, per Ti, are from rougher runs with fewer k-points, on the structure relaxed from parallel spins. With the two compared states relaxed and with the full k-points, this state lies 13.9 meV per Ti below the state that parallel spins led to. Some spins of a parallel start turned over by themselves, so there is no relaxed parallel state to compare with. One of the rougher runs did end with its spins parallel (0.3 to 0.8 μB on Ti), at +5.8 on the list's scale. The list leaves out further states, from −3.5 up."]}}